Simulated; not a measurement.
{"series": "Pairs of N on a site of O with a defect on a site of Zr in monoclinic ZrO2, at the charge +4", "what_changes": "the partner", "about": "These values are gathered from the members' own records, and the series may have further members that aren't given here. A pair of members is compared in the methods that have both. The methods disagree on it if two put it in opposite orders, each by more than any stated margin, and it's otherwise too close to tell if one is within that margin. Signs are counted likewise. A percentage is null where the mean size is within the margin. Agreement between methods doesn't show that they're right.", "quantities": [{"quantity": "the relaxation volume with the Fermi level tied to the conduction band's edge, in Å³", "methods_and_checks": ["Plane-wave PAW DFT, from supercells' stresses, with each method on its own lattice. Against measurements, and as a share of their mean size, HSE06 missed the volumes of 12 dopants in Si, Ge, GaAs and diamond by 20% on average, the pressure shifts of 16 levels in Si, Ge, GaAs and InP by 19%, and the traceless dipoles of 6 defects in Si and diamond by 26%, with every clear sign right. Most of those levels' shifts are largely the band's own. No other host was checked, and so no oxide or nitride."], "members": [{"member": "Ga on a site of Zr", "HSE06": 6.5, "DD-r²SCAN": 5.9, "r²SCAN": 6.1}, {"member": "Y on a site of Zr", "HSE06": 15.4, "DD-r²SCAN": 18.4, "r²SCAN": 18.0}], "agreement": {"margin": 0.7, "all methods": {"on_each_member's_sign": {"agree": 2, "disagree": 0}, "on_each_pair's_order": {"agree": 1, "disagree": 0}}, "DD-r²SCAN against HSE06": {"on_each_member's_sign": {"agree": 2, "disagree": 0}, "on_each_pair's_order": {"agree": 1, "disagree": 0}, "mean_difference": 1.2, "mean_absolute_difference_as_percent_of_the_mean_size": 16.4, "mean_absolute_difference_in_changes_between_members_as_percent_of_their_mean_size": 40.4}, "r²SCAN against HSE06": {"on_each_member's_sign": {"agree": 2, "disagree": 0}, "on_each_pair's_order": {"agree": 1, "disagree": 0}, "mean_difference": 1.1, "mean_absolute_difference_as_percent_of_the_mean_size": 13.7, "mean_absolute_difference_in_changes_between_members_as_percent_of_their_mean_size": 33.7}}}]}